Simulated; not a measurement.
{"film": "amorphous In–Ga–Zn oxide (In:Ga:Zn = 2:3:1)", "defect": "one added O", "series": "Added O atoms in amorphous In–Ga–Zn oxide (In:Ga:Zn = 2:3:1), from site to site", "method": "Plane-wave PAW DFT in our DFT code, at the one k-point (¼, ¼, ¼) and at the film's own fixed lattice. r²SCAN found the structures, with the middle of a smooth cutoff at 330 eV in the searches and then at 540 eV. HSE06, DD-PBE0 and HISS are single points at those structures, at 510 eV. DD-PBE0 has 1/ε∞ = 0.282 of exact exchange, by the film's calculated ε∞, and HISS is a double range-separated hybrid. An even number of electrons was relaxed without spin, and then tested for a lower magnetic state in r²SCAN, but in the hybrids only at a peroxide's saddles with a narrow gap. \"HSE06, relaxed\" is no single point, but has each structure converged again in HSE06. At each charge DFT relaxed starting structures about the site. Where a first round of those gave a form of the wanted sort, with an even number of electrons, a learned potential proposed more. The lowest form of that sort was taken, which needn't be the lowest in the cell. Where hops were searched, it then settled, step by step, into any lower minimum that it reaches with its charge kept, either over less than 0.2 eV or, if that minimum is no hop away, by a way no higher than its lowest hop. The film wasn't annealed about it. At −2 the added O is an oxide ion like the rest, and is taken to be the one that is left over when all O are matched to the perfect film's sites by the least movement. At 0 two O are bonded, as a peroxide. The first starts lay within about 3.5 Å of the chosen O, and were followed wherever they relaxed to. The charge −1, which has one hole within 4.2 Å of the added O, was searched from their forms. A single hole counts as trapped if two atoms have at least 0.45 of its spin in r²SCAN, by Hirshfeld's moments. r²SCAN tends to spread a hole, and to distort the film too little about it. It may find none where a hybrid would, and the hybrids' single points may bind one too weakly. That, or a missed form, would make the correlation energy U too low. So a hole was also relaxed in HSE06 directly, with the metals pushed back from one O near the defect, and the spin set there. It began from r²SCAN's lowest minimum, or from the form with no hole, and r²SCAN's starts may include its result. In \"HSE06, relaxed\", levels and comparisons between sites take the lower of the two forms, unless that hole went over 4.2 Å away. Where it's over 0.1 eV the lower, those comparisons leave out the other methods' values that involve this charge, as a film's means always do. They leave out those values in every method where HSE06's hole didn't stay at the defect, and r²SCAN's lies over 0.2 eV above one that spread or went elsewhere. A hop moves the defect by over 1.5 Å, or changes which anions are bonded to each other. It keeps its charge all the way, and in r²SCAN has a barrier back of at least 0.15 eV. Ways on which the charge leaves for a band weren't aimed at, and don't count. An oxide ion often moves by pushing on the next, so any O within 3 Å of it may make that move. But where the spare's own place moves no more than 1.5 Å, it's called a rearrangement, and isn't ranked among the ion's hops. A peroxide's paths were searched without spin, so a lower one on which its two holes part would be missed. A hop's barrier is r²SCAN's highest saddle over the start, with no zero-point energy or correction for images. Where it has several, those within 0.1 eV of that one were tested too, and some lower ones, as where its prefactor is large. So was every saddle at which a peroxide's bond is over 1.6 Å long, or shared with a third O, as the hybrids raise those. Its rate adds the waiting time over any of them that lengthens the wait by a quarter or more in some method. An untested one may still be the slowest. A rate is along that one way, and counts no time in any minimum but the start. A hop's end may fall further. A single hop may be undone, so these aren't the activation energies of diffusion. Climbing-image nudged elastic bands (NEBs) ran towards the likeliest neighbouring minima. A saddle was sought at each hump, and any that converged was relaxed down both sides, until saddles, or NEBs with no hump, joined the two ends, or a few rounds had run. The lowest hops found are given, with each sort of end in turn. Rates are from harmonic transition-state theory with quantum modes and no thermal expansion, times Skodje and Truhlar's tunnelling factor for a parabolic barrier. A prefactor is one saddle's rate divided by exp(−barrier/kT), so it includes the zero-point energy, which the barrier leaves out. Every method's rate has r²SCAN's prefactor, in which any other mode within 15 cm⁻¹ of zero counts as 15. The modes are the whole cell's, at the lower cutoff. Structures and charges are r²SCAN's. A way that was still unjoined after a few rounds of NEBs was dropped, unless those put it under every joined hop, in which case more were run. In, Ga and Zn count as bonded to O, F or N within 2.65, 2.35 and 2.5 Å, and to Cl within 0.35 more. Two anions are bonded within 2.1 Å, or 2.3 with Cl. A metal's count of O leaves out an added O₂. Its bond to O is broken or made if it passes that length by 0.15 Å on both sides.", "film's_making": "The film is modelled by 8 cubic, periodic and stoichiometric cells of 174 atoms, with no surface and no hydrogen of their own. A learned potential cooled each from a melt, at 10 K/ps from 1,900 to 700 K, at no pressure. r²SCAN relaxed the cells to zero pressure, though a cube keeps a shear stress of about 1 GPa, and aged them: it put a vacancy (neutral, and +2) or a proton at each O, or a hydride beside each metal atom, relaxed, undid that and relaxed again, and kept any form that was over 0.04 eV lower with no O–O or metal–metal bond. A wider search can still find lower ones. A sputtered or ALD film isn't made so, and its structure may differ.", "known_errors": "At 14 sites of seven such defects in two compositions, r²SCAN's search was repeated with about twice the starts and paths. Two, of F and Cl in an O's place, found lower starts and hadn't ended. Of the others' 14 lowest barriers, eight stayed within 0.05 eV, and six fell, by 3 to 23%, so a lower hop is often missed. Converged again in cells four times as large, in r²SCAN at the lower cutoff, 13 barriers moved by 0.06 eV (root mean square; 4% of their mean), and one of them by about 20%. Another, which moves 26 atoms, didn't converge there. At the same structures, 94 r²SCAN barriers, none of them O₂'s, differed in VASP by 0.05 eV (root mean square; 4% of their mean), and the oxide ion's by 9%. Against the RPA at the same structures, 131 barriers of F, Cl, N₂ and the oxide ion differed by 8% in r²SCAN, 4% in HSE06, 5% in DD-PBE0 and 14% in HISS (root mean squares, over their mean of 1.3 eV). But 31 of a peroxide were on average 5% under the RPA's in r²SCAN, and 28% over it in HSE06, 33% in DD-PBE0 and 55% in HISS. These defects' prefactors weren't tested, and nor was the harmonic approximation.", "lab_check": "We know of no measured barrier or rate that is surely this defect's, so these values are unchecked.", "cell": {"atoms": "In24 Ga36 Zn12 O102", "side_Å": 12.95, "film's_density_g/cm³": 5.81}, "site": "cell 5, site 122, an O that was chosen at random, apart from its cell's others, though its defect then led to a lower form of the cell", "charges": [{"charge": "−2", "start": {"it_is": "an oxide ion", "its_anions": [{"atom": "O", "its_metals_(and_how_many_O_each_has)": "Ga at 1.86 Å (4 O), Ga at 1.97 Å (5 O), Ga at 2.26 Å (5 O), In at 2.34 Å (6 O)", "Bader_charge_e": -1.32}]}, "other_charges'_lowest_forms,_with_electrons_at_the_conduction_edge": {"0": {"away_Å": 3.9, "over_this_start,_with_that_move_but_no_barrier_eV": {"r²SCAN": 2.45, "HSE06": 2.75, "DD-PBE0": 3.61, "HISS": 3.59, "HSE06, relaxed": 2.79}}, "−1": {"away_Å": 0.2, "over_this_start,_with_that_move_but_no_barrier_eV": {"r²SCAN": 1.29, "HSE06": 1.84, "DD-PBE0": 2.31, "HISS": 2.38, "HSE06, relaxed": 1.73}}}, "search": "22 relaxations at neighbouring places, 22 NEBs and 18 saddles, some of which may be the same", "hops": [{"hop": "the spare oxide ion moves on", "the_spare's_place_moves,_whichever_O_takes_it,_by_Å": 3.9, "saddles_on_the_way": 1, "film's_change": {"furthest_move": "O by 1.72 Å", "move_over_0.5_Å": "8 O", "bonds_broken": "5 In–O and 2 Ga–O", "bonds_made": "4 In–O, 4 Ga–O and 1 Zn–O"}, "saddle": {"its_unstable_mode_moves_most": "O", "moving_O's_metals": "Ga at 1.83 Å (4 O), Ga at 1.94 Å (5 O), In at 2.30 Å (6 O), In at 2.53 Å (6 O)", "atoms_within_3.5_Å_of_the_moving_O_xyz": "O 0.00 0.00 0.00; Ga -1.18 -0.34 -1.36; Ga 0.06 -0.76 1.79; In 1.60 1.55 0.59; In -1.69 1.68 0.85; O 1.92 -0.46 1.59; O -2.10 1.25 -1.20; In 1.87 -1.02 -1.72; O -0.51 0.91 2.54; O 0.12 -2.56 1.10; O 0.03 -0.60 -2.74; O 0.01 2.84 0.25; O -1.76 -2.07 -1.23; O 2.69 0.84 -1.11; O -3.03 -0.27 0.90; Ga -1.28 -3.20 0.15", "imaginary_wavenumber_cm⁻¹": 99}, "end": {"it_is": "an oxide ion", "its_anions": [{"atom": "O", "its_metals_(and_how_many_O_each_has)": "Ga at 1.83 Å (5 O), In at 2.15 Å (6 O), In at 2.28 Å (6 O)", "Bader_charge_e": -1.3}]}, "end_over_the_start_eV": {"r²SCAN": 0.62, "HSE06": 0.62, "DD-PBE0": 0.64, "HISS": 0.73, "HSE06, relaxed": 0.62}, "barrier_eV": {"r²SCAN": 1.0, "HSE06": 1.01, "DD-PBE0": 1.03, "HISS": 1.17, "HSE06, relaxed": 1.01}, "barrier's_range_across_methods": {"eV": 0.17, "percent_of_their_mean": 16}, "zero-point_change_eV": -0.05, "rates": {"100 °C": {"prefactor_THz": 120.0, "log10_of_the_rate_per_second": {"r²SCAN": 0.5, "HSE06": 0.5, "DD-PBE0": 0.1, "HISS": -1.8, "HSE06, relaxed": 0.5}, "range_in_decades": 2.3}, "250 °C": {"prefactor_THz": 98.0, "log10_of_the_rate_per_second": {"r²SCAN": 4.3, "HSE06": 4.3, "DD-PBE0": 4.0, "HISS": 2.7, "HSE06, relaxed": 4.3}, "range_in_decades": 1.6}, "400 °C": {"prefactor_THz": 91.0, "log10_of_the_rate_per_second": {"r²SCAN": 6.5, "HSE06": 6.4, "DD-PBE0": 6.2, "HISS": 5.2, "HSE06, relaxed": 6.4}, "range_in_decades": 1.3}}}, {"hop": "the spare oxide ion moves on", "the_spare's_place_moves,_whichever_O_takes_it,_by_Å": 6.6, "saddles_on_the_way": 1, "film's_change": {"furthest_move": "O by 2.73 Å", "move_over_0.5_Å": "11 O, 3 In, 2 Ga and 1 Zn", "bonds_broken": "7 In–O, 4 Ga–O and 2 Zn–O", "bonds_made": "7 In–O, 7 Ga–O and 4 Zn–O"}, "saddle": {"its_unstable_mode_moves_most": "O", "moving_O's_metals": "Ga at 1.83 Å (4 O), In at 2.04 Å (5 O), In at 2.16 Å (7 O)", "atoms_within_3.5_Å_of_the_moving_O_xyz": "O 0.00 0.00 0.00; Ga 1.26 1.25 -0.45; In -1.53 -0.38 -1.29; In -0.01 -1.70 1.33; O -2.22 -0.92 0.79; O 2.15 -0.85 1.06; O 0.16 1.92 -1.77; Zn -1.94 0.67 1.78; O 1.54 2.07 1.27; O -0.83 -2.95 -0.17; O -0.51 -1.21 -3.04; O 0.49 -0.70 3.22; O 3.11 1.19 -0.73", "imaginary_wavenumber_cm⁻¹": 96}, "end": {"it_is": "an oxide ion", "its_anions": [{"atom": "O", "its_metals_(and_how_many_O_each_has)": "Ga at 1.84 Å (5 O), Ga at 2.08 Å (5 O), In at 2.13 Å (6 O), In at 2.54 Å (7 O)", "Bader_charge_e": -1.33}]}, "end_over_the_start_eV": {"r²SCAN": 0.73, "HSE06": 0.76, "DD-PBE0": 0.76, "HISS": 0.8, "HSE06, relaxed": 0.78}, "barrier_eV": {"r²SCAN": 1.71, "HSE06": 1.78, "DD-PBE0": 1.78, "HISS": 1.85, "HSE06, relaxed": 1.79}, "barrier's_range_across_methods": {"eV": 0.13, "percent_of_their_mean": 8}, "zero-point_change_eV": -0.01, "rates": {"100 °C": {"prefactor_THz": 1.8, "log10_of_the_rate_per_second": {"r²SCAN": -10.9, "HSE06": -11.8, "DD-PBE0": -11.7, "HISS": -12.7, "HSE06, relaxed": -12.0}, "range_in_decades": 1.8}, "250 °C": {"prefactor_THz": 1.7, "log10_of_the_rate_per_second": {"r²SCAN": -4.3, "HSE06": -4.9, "DD-PBE0": -4.9, "HISS": -5.6, "HSE06, relaxed": -5.1}, "range_in_decades": 1.3}, "400 °C": {"prefactor_THz": 1.6, "log10_of_the_rate_per_second": {"r²SCAN": -0.6, "HSE06": -1.1, "DD-PBE0": -1.1, "HISS": -1.6, "HSE06, relaxed": -1.2}, "range_in_decades": 1.0}}, "notes": ["Much of the cell rearranges on the way, so its barrier and prefactor may depend strongly on the cell's size."]}], "barriers_of_the_other_hops_that_were_found,_in_r²SCAN_at_the_lower_cutoff_eV": [1.89, 2.12, 2.37]}, {"charge": "0", "start": {"it_is": "a peroxide ion", "bonds": ["O–O at 1.461 Å"], "its_anions": [{"atom": "O", "its_metals_(and_how_many_O_each_has)": "Ga at 1.90 Å (5 O), In at 2.16 Å (6 O)", "Bader_charge_e": -0.74}, {"atom": "O", "its_metals_(and_how_many_O_each_has)": "Ga at 1.94 Å (5 O), Zn at 2.18 Å (4 O)", "Bader_charge_e": -0.67}]}, "other_charges'_lowest_forms,_with_electrons_at_the_conduction_edge": {"−1": {"away_Å": 3.9, "over_this_start,_with_that_move_but_no_barrier_eV": {"r²SCAN": -1.17, "HSE06": -0.92, "DD-PBE0": -1.3, "HISS": -1.21, "HSE06, relaxed": -1.07}}, "−2": {"away_Å": 3.9, "over_this_start,_with_that_move_but_no_barrier_eV": {"r²SCAN": -2.45, "HSE06": -2.75, "DD-PBE0": -3.61, "HISS": -3.59, "HSE06, relaxed": -2.79}}}, "search": "39 relaxations at neighbouring places, 27 NEBs and 36 saddles, some of which may be the same", "hops": [{"hop": "the O–O bond passes to another pair of O", "saddles_on_the_way": 1, "film's_change": {"furthest_move": "O by 1.14 Å", "move_over_0.5_Å": "1 O and 1 Zn", "bonds_broken": "1 Ga–O and 1 Zn–O"}, "saddle": {"its_unstable_mode_moves_most": "O", "bonds": ["O–O at 1.944 Å", "O–O at 1.866 Å"], "its_anions": [{"atom": "O", "its_metals_(and_how_many_O_each_has)": "Ga at 1.85 Å (5 O), In at 2.09 Å (6 O)", "Bader_charge_e": -1.05}, {"atom": "O", "its_metals_(and_how_many_O_each_has)": "Ga at 1.89 Å (4 O), Zn at 1.93 Å (4 O)", "Bader_charge_e": -0.96}, {"atom": "O", "its_metals_(and_how_many_O_each_has)": "Ga at 1.89 Å (4 O), Zn at 2.07 Å (4 O)", "Bader_charge_e": -0.69}], "moving_O's_metals": "Ga at 1.89 Å (4 O), Zn at 2.07 Å (4 O)", "atoms_within_3.5_Å_of_the_moving_O_xyz": "O 0.00 0.00 0.00; O 1.36 -1.07 -0.70; Ga 0.94 1.52 -0.63; O -1.17 1.02 1.18; Zn -1.40 -0.39 -1.48; Ga 1.13 -2.01 0.92; O -0.51 -2.36 1.59; O 2.38 1.58 0.56; O -1.13 -2.35 -1.41; O -1.28 1.46 -2.37; O 0.02 3.07 -0.49; O 2.01 1.16 -2.10; O -3.13 -0.15 -0.65; Zn 0.86 -2.72 -1.56; Ga -2.98 1.08 0.83; O 2.28 -1.20 2.05; Ga 2.39 0.67 2.18; Zn -1.90 -2.88 0.35", "imaginary_wavenumber_cm⁻¹": 270}, "end": {"it_is": "a peroxide ion", "bonds": ["O–O at 1.480 Å"], "its_anions": [{"atom": "O", "its_metals_(and_how_many_O_each_has)": "Ga at 1.94 Å (4 O), Zn at 2.00 Å (4 O)", "Bader_charge_e": -0.69}, {"atom": "O", "its_metals_(and_how_many_O_each_has)": "Ga at 1.88 Å (4 O), Zn at 2.01 Å (4 O)", "Bader_charge_e": -0.69}]}, "end_over_the_start_eV": {"r²SCAN": 0.22, "HSE06": 0.09, "DD-PBE0": 0.06, "HISS": -0.05, "HSE06, relaxed": 0.09}, "barrier_eV": {"r²SCAN": 0.59, "HSE06": 0.92, "DD-PBE0": 0.99, "HISS": 1.17, "HSE06, relaxed": 0.93}, "barrier's_range_across_methods": {"eV": 0.59, "percent_of_their_mean": 64}, "zero-point_change_eV": -0.01, "rates": {"100 °C": {"prefactor_THz": 2.5, "log10_of_the_rate_per_second": {"r²SCAN": 4.5, "HSE06": 0.0, "DD-PBE0": -0.9, "HISS": -3.4, "HSE06, relaxed": -0.1}, "range_in_decades": 7.9}, "250 °C": {"prefactor_THz": 2.5, "log10_of_the_rate_per_second": {"r²SCAN": 6.7, "HSE06": 3.5, "DD-PBE0": 2.9, "HISS": 1.1, "HSE06, relaxed": 3.5}, "range_in_decades": 5.7}, "400 °C": {"prefactor_THz": 2.4, "log10_of_the_rate_per_second": {"r²SCAN": 8.0, "HSE06": 5.5, "DD-PBE0": 5.0, "HISS": 3.6, "HSE06, relaxed": 5.5}, "range_in_decades": 4.4}}}], "barriers_of_the_other_hops_that_were_found,_in_r²SCAN_at_the_lower_cutoff_eV": [1.15, 1.48, 1.5, 1.59, 1.63, 1.66], "notes": ["While its hops were searched, it settled 0.22 eV under the first search's lowest form, in r²SCAN, and they start from there.", "r²SCAN's search also met a minimum 0.17 eV under the start, with the defect 3.1 Å away and 7 of the atoms moved by over 0.5 Å.", "In r²SCAN, HSE06, DD-PBE0, HISS and relaxed HSE06, another charge's lowest form lies under the top of every hop that was found, so it may sooner change its charge in a film that has free electrons. Doing so in place may take more."]}], "note_on_the_runs": "A run of rough relaxations has up to four, with the time of all and the steps of the longest.", "run_times": ["rough r²SCAN relaxations of a search, in our DFT code, 24 runs (175 atoms): 300 to 1,701 s each on 4 vCPUs (AMD EPYC, AMD EPYC 9755, Intel Xeon).", "rough r²SCAN bands, with their saddles and descents, in our DFT code, 49 runs (175 atoms): 303 to 5,294 s each on 4 vCPUs (AMD EPYC, AMD EPYC 9755, Intel Xeon).", "r²SCAN saddle search and single point, in our DFT code, 3 runs (175 atoms): 303 to 662 s each on 8 vCPUs (AMD EPYC 9755, Intel Xeon).", "single points in HSE06, DD-PBE0, HISS, with the search for lower states, in our DFT code, 6 runs (175 atoms): 40 to 57 s each on one H100.", "HSE06 saddle search and single point, in our DFT code, 3 runs (175 atoms): 29 to 33 s each on one H100.", "r²SCAN relaxation and single point, in our DFT code, 3 runs (175 atoms): 316 to 370 s each on 8 vCPUs (Intel Xeon).", "HSE06 relaxation and single point, in our DFT code, 3 runs (175 atoms): 23 to 28 s each on one H100.", "the whole cell's rough r²SCAN force constants, by finite differences, in our DFT code, 5 runs (175 atoms): 180 to 214 s each on one H100."]}